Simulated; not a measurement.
{"property": "local vibrational modes of a defect", "host": "4H-SiC", "formula": "SiC", "defect": "Cl on a site of C paired with Ga on a site of Si", "symbol": "Cl_C–Ga_Si", "charge": "-1", "space_group_of_the_host": "P6_3mc", "series": ["Local modes of Cl on a site of C paired with another defect, in 4H-SiC", "Local modes of Cl_C–Ga_Si in 4H-SiC, by charge", "Local modes of Cl_C–Ga_Si(-1) across hosts"], "method": "Every value is calculated by DFT, and not measured, in the plane-wave PAW program VASP 6.6.1, and is in the meta-GGA r²SCAN unless it's under another method's name. The cell has 96 sites, on the lattice of r²SCAN in our DFT code, with one mean-value k-point, a cutoff of 500 eV and the PAW files C_GW_new, Cl_GW, Ga_d_GW and Si. Its charge has a uniform background, and its forces no correction for that. Each run began with a rough one in PBEsol, from neutral atoms, whose mismatch in charge can set off a BRMIX warning there. The form and spin that it starts from were the lowest at this charge in HSE06, in a search of many sites, shapes and spins in our DFT code, on an earlier build, in which this charge is stable for some Fermi levels. That leaves out states whose carrier spreads into the host's bands. Such a search misses a lower form in about 4% of cases. r²SCAN relaxed that start, and moved the light atom (Cl#1) by ±0.02 Å along three axes. The other force constants began as the perfect supercell's in r²SCAN, with guessed springs for new bonds. Those that a local mode needs were then calculated, by further moves along it, until at least 95% of it lay along calculated moves. That analysis is by our own code. To compare methods, the screened hybrid HSE06 and the GGAs PBEsol and RPBE were each set to relax the defect in that cell, and to move one light atom there along its stiffest axis. All keep that one lattice. Each method's own would change its values. There is no dispersion term, spin–orbit coupling, temperature or zero-point expansion of the lattice.", "lab_check": "For modes of heavier atoms, r²SCAN passed a check against 45 measured lines in semiconductors, with none in an oxide. It found no mode for one. Its harmonic values of the rest were 2.0% off on average and 9% at worst, and its changes between defects in one host were 8% off, with the right sign in 269 of the 270 that were over 3%. HSE06 was about 2% off, and PBEsol and RPBE 3 to 4% too low. Over both H and heavier atoms, 45 isotope shifts were 4.6% off. Most of the measured lines were read in abstracts, reviews and tables, and no mode in a gap of the host's bands was among them.", "known_error": "In 95 defects in oxides, nitrides and other crystals with wide gaps, a cell of about twice this size changed local modes by 0.5% on average and 2.6% at most, but for one that relaxed otherwise. A 2×2×2 k-mesh changed those of about 120 defects by 0.2% on average and 3% at most. Harder PAW files at 950 eV changed 115 defects' modes by 0.5% on average and 7% at most. Moving every atom changed three defects' by at most 0.2%. A mode near a band's edge can count as local in one cell and not in another, and one can be missed if it's weakly localised, above all in a gap, or if it lies mostly on a displaced neighbour. Under 1,000 cm⁻¹ HSE06's values, which come from its forces, are now and then rough. ", "definitions": "A local mode here lies outside the perfect crystal's phonon bands (over 1% above their top, or in a gap and 2.5% clear of them), and has at least 30% of its kinetic energy on the light atoms and their neighbours. The defect's other atoms may have modes of their own, which are given apart, and only where they were calculated and lie over 2% above the bands. The point group is that of the atoms within about 3 Å of the defect, to 0.05 Å. Modes that it makes degenerate are given as one, at their mean, since the cell's shape and its k-points can split them, and can lower the point group too. Wavenumbers are harmonic unless they're called anharmonic, and are for each element's commonest isotope. Whether a mode shows in infrared absorption or Raman scattering isn't calculated. A light atom's force constants and own wavenumbers are with every other atom held, along its three principal axes, and aren't lines of a spectrum. Its quartiles are those of the wavenumbers among which its kinetic energy along that axis is shared once all atoms move. Inside the host's bands these are rough, since they rest mostly on the perfect crystal's force constants, and are no sharp lines. A small v is a vacancy.", "notes": ["In the search this charge was stable over less than 0.15 eV of Fermi levels in HSE06, so it may not occur in equilibrium."], "structure_in_r²SCAN": {"shape": "One Ga lies 0.32 Å from a 4-fold site of Si, with 3 C at 1.94 Å and 1 Cl at 2.31 Å. One Cl lies on a 4-fold site of C, with 3 Si at 2.16 to 2.57 Å and 1 Ga at 2.31 Å. Those two atoms are 2.31 Å apart. Of the host's other atoms, these have drawn together: Si–Si from 3.08 to 2.50 Å, Si–Si from 3.08 to 2.49 Å and Si–Si from 3.08 to 2.51 Å.", "point_group": "C1, but within 0.15 Å of Cs", "atoms_Å": {"Cl#1": "0.000 0.000 0.000", "Si#2": "-1.797 1.032 0.623", "Ga#3": "0.006 -0.006 -2.310", "Si#4": "2.048 1.175 0.729", "Si#5": "0.000 -2.457 0.768"}, "largest_force_left_eV/Å": 0.004}, "electrons_in_r²SCAN": {"net_spin_μB": 1, "moments_in_the_atoms'_spheres_μB": {"Si#4": 0.13}, "least_gap_within_one_spin_at_the_k_point_eV": 0.69, "energies_of_other_net_spins_above_it_unrelaxed_eV": {"3 μB": 1.04}}, "top_of_the_host's_phonon_bands_in_r²SCAN": "956 cm⁻¹, from the force constants of a perfect cell of 160 sites. Those lack the long-range field of the longest longitudinal optical waves, which may lie higher, or in a gap. Without that field a gap among the optical bands can also close, and a mode in it then isn't listed.", "local_modes": "In r²SCAN none was found about Cl#1, whose motion is shared among the host's own modes, or only weakly localised.", "light_atoms_in_r²SCAN": [{"atom": "Cl#1", "neighbours_Å": {"Si#2": 2.164, "Ga#3": 2.31, "Si#4": 2.471, "Si#5": 2.575}, "principal_axes": [{"axis": "0.55 -0.35 -0.76", "force_constant_eV/Å²": 13.6, "own_wavenumber_cm⁻¹": 325, "quartiles_cm⁻¹": [250, 320, 360]}, {"axis": "0.66 -0.38 0.65", "force_constant_eV/Å²": 10.9, "own_wavenumber_cm⁻¹": 291, "quartiles_cm⁻¹": [240, 280, 320]}, {"axis": "0.51 0.86 -0.02", "force_constant_eV/Å²": 7.32, "own_wavenumber_cm⁻¹": 239, "quartiles_cm⁻¹": [200, 240, 240]}]}], "own_wavenumber_of_Cl#1_along_its_stiffest_axis": {"by_method_cm⁻¹": {"r²SCAN": 325, "HSE06": 324, "PBEsol": 306, "RPBE": 313}, "methods'_range_as_%_of_their_mean": 6.0}, "bonds_by_method_Å": {"Cl#1–Si#2": {"r²SCAN": 2.164, "HSE06": 2.16, "PBEsol": 2.192, "RPBE": 2.188}}, "host_crystal": {"primitive_cell_Å": ["3.0779 0.0000 0.0000", "-1.5390 2.6655 0.0000", "0.0000 0.0000 10.0772"], "supercell_matrices": {"96 sites": [[4, 2, 0], [-2, 2, 0], [1, 2, 1]]}}, "run_times": ["r²SCAN relaxation, force constants and local modes, in VASP, in the small cell (96 atoms): 1,746 s on 16 vCPUs (AMD EPYC).", "HSE06 relaxation and displacements, in VASP, in the small cell (96 atoms): 1,399 s on 32 vCPUs (AMD EPYC).", "PBEsol relaxation and displacements, in VASP, in the small cell (96 atoms): 384 s on 16 vCPUs (AMD EPYC).", "RPBE relaxation and displacements, in VASP, in the small cell (96 atoms): 654 s on 16 vCPUs (Intel Xeon).", "r²SCAN single point at another spin, in VASP, in the small cell (96 atoms): 113 s on 16 vCPUs (Intel Xeon)."]}